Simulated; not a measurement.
{"series": "Pairs of an interstitial N with a defect on a site of Si in 4H-SiC, at the charge 0", "what_changes": "the partner", "about": "These values are gathered from the members' own records, and the series may have further members that aren't given here. A pair of members is compared in the methods that have both. The methods disagree on it if two put it in opposite orders, each by more than any stated margin, and it's otherwise too close to tell if one is within that margin. Signs are counted likewise. A percentage is null where the mean size is within the margin. Agreement between methods doesn't show that they're right.", "quantities": [{"quantity": "the relaxation volume, in Å³", "methods_and_checks": ["Plane-wave PAW DFT, from supercells' stresses, with each method on its own lattice. Against measurements, and as a share of their mean size, HSE06 missed the volumes of 12 dopants in Si, Ge, GaAs and diamond by 20% on average, the pressure shifts of 16 levels in Si, Ge, GaAs and InP by 19%, and the traceless dipoles of 6 defects in Si and diamond by 26%, with every clear sign right. Most of those levels' shifts are largely the band's own. No other host was checked, and so no oxide or nitride."], "members": [{"member": "As on a site of Si", "HSE06": 11.9, "DD-r²SCAN": 11.9, "r²SCAN": 12.3}, {"member": "P on a site of Si", "HSE06": 7.9, "DD-r²SCAN": 8.1, "r²SCAN": 8.3}, {"member": "Ti on a site of Si", "HSE06": 14.7, "DD-r²SCAN": 14.8, "r²SCAN": 15.0}], "agreement": {"margin": 0.7, "all methods": {"on_each_member's_sign": {"agree": 3, "disagree": 0}, "on_each_pair's_order": {"agree": 3, "disagree": 0}}, "DD-r²SCAN against HSE06": {"on_each_member's_sign": {"agree": 3, "disagree": 0}, "on_each_pair's_order": {"agree": 3, "disagree": 0}, "mean_difference": 0.1, "mean_absolute_difference_as_percent_of_the_mean_size": 0.9, "mean_absolute_difference_in_changes_between_members_as_percent_of_their_mean_size": 2.9}, "r²SCAN against HSE06": {"on_each_member's_sign": {"agree": 3, "disagree": 0}, "on_each_pair's_order": {"agree": 3, "disagree": 0}, "mean_difference": 0.367, "mean_absolute_difference_as_percent_of_the_mean_size": 3.2, "mean_absolute_difference_in_changes_between_members_as_percent_of_their_mean_size": 1.5}}}]}